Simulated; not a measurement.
{"series": "Adsorption of aniline on rutile TiO₂(110)", "what_changes": "how the surface is ended", "about": "These values are gathered from the members' own records, and the series may have further members that aren't given here. A pair of members is compared in the methods that have both. The methods disagree on it if two put it in opposite orders, each by more than any stated margin, and it's otherwise too close to tell if one is within that margin. Signs are counted likewise. A percentage is null where the mean size is within the margin. Agreement between methods doesn't show that they're right.", "quantities": [{"quantity": "adsorption energy, in eV", "methods_and_checks": ["Plane-wave PAW DFT, with one adsorbate in a periodic slab's cell. A learned potential proposed the poses, r²SCAN+rVV10 relaxed the best, and the other functionals took its lowest structure, which they relaxed again on metals and left as it was elsewhere, so another form may be lower in them. Each value is for the lowest structure found in which the adsorbate stays whole, counted from the clean slab and the free adsorbate, and is negative for binding. A member that reacted in every start, or in effect in its lowest structure, is missing. Reactions weren't searched for and no barrier was calculated, so a member with no remark on a lower product may be only metastable too. Members can also differ in their cell, as each one's coverage shows, and unlike surfaces in their slab's thickness and in how fully they're ended."], "members": [{"member": "bare rutile TiO₂(110)", "note": "0.9 per nm²; N bonded to the surface's Ti at 2.30 Å, hydrogen-bonded", "r²SCAN+rVV10": -1.77, "rev-vdW-DF2": -1.55, "RPBE-D3": -1.62, "HSE06-D3": -1.94, "ωB97M-V": -1.88}, {"member": "chlorinated rutile TiO₂(110), with 2.6 terminal Cl and 2.6 bridging Cl per nm²", "note": "0.9 per nm²; N bonded to the surface's Ti at 2.23 Å, hydrogen-bonded; its class is unchecked against measurements", "r²SCAN+rVV10": -1.69, "rev-vdW-DF2": -1.48, "RPBE-D3": -1.5, "HSE06-D3": -1.88, "ωB97M-V": -1.82}, {"member": "fluorinated rutile TiO₂(110), with 5.2 terminal F and 5.2 bridging F per nm²", "note": "0.9 per nm²; hydrogen-bonded; counted from a metastable form of the clean slab; its class is unchecked against measurements; its own record has a doubt", "r²SCAN+rVV10": -1.15, "rev-vdW-DF2": -1.07, "RPBE-D3": -1.07, "HSE06-D3": -0.93}], "agreement": {"margin": 0.05, "all methods": {"on_each_member's_sign": {"agree": 3, "disagree": 0}, "on_each_pair's_order": {"agree": 3, "disagree": 0}}, "rev-vdW-DF2 against r²SCAN+rVV10": {"on_each_member's_sign": {"agree": 3, "disagree": 0}, "on_each_pair's_order": {"agree": 3, "disagree": 0}, "mean_difference": 0.17, "mean_absolute_difference_as_percent_of_the_mean_size": 11.1, "mean_absolute_difference_in_changes_between_members_as_percent_of_their_mean_size": 22.6}, "RPBE-D3 against r²SCAN+rVV10": {"on_each_member's_sign": {"agree": 3, "disagree": 0}, "on_each_pair's_order": {"agree": 3, "disagree": 0}, "mean_difference": 0.14, "mean_absolute_difference_as_percent_of_the_mean_size": 9.1, "mean_absolute_difference_in_changes_between_members_as_percent_of_their_mean_size": 17.7}, "HSE06-D3 against r²SCAN+rVV10": {"on_each_member's_sign": {"agree": 3, "disagree": 0}, "on_each_pair's_order": {"agree": 3, "disagree": 0}, "mean_difference": -0.0467, "mean_absolute_difference_as_percent_of_the_mean_size": 12.6, "mean_absolute_difference_in_changes_between_members_as_percent_of_their_mean_size": 66.1}, "ωB97M-V against r²SCAN+rVV10": {"on_each_member's_sign": {"agree": 2, "disagree": 0}, "on_each_pair's_order": {"agree": 1, "disagree": 0}, "mean_difference": -0.12, "mean_absolute_difference_as_percent_of_the_mean_size": 6.9, "mean_absolute_difference_in_changes_between_members_as_percent_of_their_mean_size": 25.0}}}]}